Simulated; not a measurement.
{"formula": "HfZnGa", "space_group": "Imma", "property": "magnetic ground state among collinear orders", "method": {"name": "r²SCAN", "program": "dft", "known_error": "On metals with no moment on V to Ni or in an f shell in our tests, it told rightly whether a magnet has a net moment or is an antiferromagnet in 4 of 7, gave moments to 7 of 18 that have no magnetic order, and made weak magnets' moments several times too large. Its competing phases and elements may have used any of our builds. Put on one zero, their energies agreed within 0.13 meV per atom in nine of ten, but about one magnetic run in fifty ended in another state."}, "notes": ["The moments are spins alone, and a site's is that within a sphere whose radius is about 0.4 of its atom's shortest bond.", "The values with spin–orbit coupling rest on a further run, with no atom moved and the spins started along c. All the others leave it out."], "caution": "Some of these results are doubtful; see the notes after them.", "values": {"magnetic_order": "antiferromagnetic", "kind_of_order_is_decided_in_this_method": false, "net_moment_μB_per_formula_unit": 0.0, "site_moments_μB": {"Hf": [0.19, -0.19]}, "with_spin_orbit": {"sizes_of_spin_moments_μB": {"Hf": 0.15}}, "without_it_on_the_same_k_points": {"sizes_of_spin_moments_μB": {"Hf": 0.16}}, "list_of_orders": [{"order": "the ground state's order (spins opposed in none of the Hf–Hf pairs at 3.14 Å and half at 3.19 Å)", "energy_meV_per_magnetic_atom": -2.3}, {"order": "parallel spins (0.1 μB on Hf)", "energy_meV_per_magnetic_atom": -1.3}, {"order": "no moments", "energy_meV_per_magnetic_atom": 0}]}, "structure": {"cell": {"a": 5.102, "b": 5.239, "c": 7.303}, "sites": [["Hf", "4e", 0, 0.25, 0.6252], ["Zn", "4c", 0.25, 0.25, 0.25], ["Ga", "4a", 0, 0, 0]], "relaxed_in": "r²SCAN", "starting_structure": "a guess, made by putting other elements into another crystal's structure, and relaxing or resizing it with learned potentials"}, "ground_state": {"method": "r²SCAN", "program": "dft", "energy_above_hull_meV_per_atom": 50}, "notes_on_the_results": {"notes": ["By their coarse meshes of k-points, the list's energies can be several meV off.", "The magnetic order is undecided, since the lowest states are too close to rank with confidence. The values are for one of them. Spins are parallel out to 3.14 Å, and opposed in half of the Hf–Hf pairs at 3.19 Å. The spins form (011) layers 1.1 to 3.2 Å apart, two up and two down. Only some starts reach its moments, and DFT often gives such a metal moments that the real one lacks, so this one's may not be real.", "This is the lowest state found from 11 collinear starts. The list's distances and energies, per Hf, are from rougher runs with fewer k-points, on the structure relaxed from parallel spins. With the two compared states relaxed and with the full k-points, this state lies 1.7 meV per Hf below the state without moments."]}}